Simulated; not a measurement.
{"title": "Diffusion of Al through NiSi, as an interstitial", "series": ["Al in silicides, between the sites", "Guests in NiSi, between the sites"], "method": "Plane-wave PAW DFT in our DFT code, in a neutral periodic cell of the ideal crystal, of fixed size, at 0 K, with no zero-point energy or spin–orbit coupling. The learned potential PET-MAD-S 1.6 proposed starting structures, and gives none of the values. r²SCAN relaxed them with quicker settings: a 2×2×2 k-mesh, a smearing of 0.2 eV, coarser grids, larger cores for a host's late metals, and plane waves that fade out around 390 eV. r²SCAN's energies are single points at those structures, on a 6×6×6 mesh (interpolated from a coarser one) with that cutoff at 510 eV and a search for lower electronic and magnetic states, and are extrapolated from a smearing of 0.1 eV to none. PBEsol, RPBE and optB86b-vdW gave single points on the coarse mesh, with spin only where r²SCAN has moments and with those structures stretched to each one's own lattice, and take r²SCAN's correction for the mesh.", "search": "The potential found 19 forms and tried 73 paths between them. r²SCAN then made 24 relaxations, screened the saddles that could matter by single points, and made 7 climbing-image elastic bands, from bent starts. No saddle's vibrations were calculated. The search lets the guest push out a host atom that stays near, but adds no other defect to the ideal crystal. This is diffusion through the perfect lattice, while in a real film grain boundaries are often much faster.", "definitions": "The migration barrier is the highest saddle of the lowest path found on which the guest can travel without end, over the defect's lowest form. The highest saddle over the guest's own element is the solution energy plus the barrier. The guest comes from face-centred cubic Al. A relaxation volume is by how much the defect would swell the crystal at a fixed shape (which the bulk modulus also assumes), and directions are on the conventional cell's three axes.", "known_errors": "Interstitials' barriers in compounds haven't been checked against measurements. In tests, a final mesh 1.6 times as dense moved 9 barriers by 0.01 eV on average (0.4% of their size, and 0.03 eV at most), and 21 vacancies' formation energies by 0.03 eV on average (1.4% of their size, and 0.13 eV at most). Cells of twice the size moved 14 barriers by 0.09 eV on average (3.0% of their size, and 0.39 eV at most), and 12 vacancies' formation energies by 0.07 eV on average (2.3% of their size, and 0.29 eV at most). VASP in our DFT code's place moved 7 barriers by 0.01 eV on average (0.3% of their size, and 0.02 eV at most), and 4 vacancies' formation energies by 0.01 eV on average (0.3% of their size, and 0.02 eV at most). The search can miss a lower path or form. Of 53 routes that a test searched again, twice as hard and with other potentials, 4 ended with a saddle or a resting form over 0.1 eV lower, and 2 with one that much higher, by up to 23% of the barrier. ", "host": {"name": "NiSi", "structure": "MnP type", "space_group": "Pnma (62)", "r²SCAN lattice constants, Å": [5.113, 3.343, 5.57], "r²SCAN bulk modulus, GPa": 182, "supercell": "96 sites, at least 11.14 Å from their images", "formation energy, eV per atom": {"r²SCAN": -0.47, "PBEsol": -0.59, "RPBE": -0.46, "optB86b-vdW": -0.49}, "r²SCAN mean Bader charges, e": {"Ni": -0.53, "Si": 0.53}, "r²SCAN chemical potentials, in eV from the pure elements'": {"Ni-rich": {"Ni": 0.0, "Si": -0.95}, "Si-rich": {"Ni": -0.95, "Si": 0.0}}}, "values": {"migration barrier, eV": {"r²SCAN": 1.55, "PBEsol": 1.57, "RPBE": 1.39, "optB86b-vdW": 1.5}, "solution energy, eV": {"r²SCAN": 2.21, "PBEsol": 2.21, "RPBE": 2.06, "optB86b-vdW": 2.14}, "highest saddle over the guest's own element, eV": {"r²SCAN": 3.76, "PBEsol": 3.78, "RPBE": 3.45, "optB86b-vdW": 3.64}, "directions": "That barrier is for travel along [0 1 0] or any equivalent.", "migration barrier within the (1 0 0) plane or any equivalent, eV": {"r²SCAN": 1.81, "PBEsol": 1.91, "RPBE": 1.61, "optB86b-vdW": 1.74}, "migration barrier in all three dimensions, eV": {"r²SCAN": 1.93, "PBEsol": 1.91, "RPBE": 1.77, "optB86b-vdW": 1.92}, "with the guest never resting on a host atom's site": {"lowest such form over the lowest of all, eV": {"r²SCAN": 0.75, "PBEsol": 0.75, "RPBE": 0.7, "optB86b-vdW": 0.78}, "migration barrier from that form, eV": {"r²SCAN": 1.06, "PBEsol": 1.16, "RPBE": 0.91, "optB86b-vdW": 0.95}}, "agreement": "r²SCAN, PBEsol, RPBE and optB86b-vdW put the migration barrier from 1.39 to 1.57 eV, a spread of 12% of r²SCAN's value."}, "rates": {"about": "Each is log₁₀ of a rate in s⁻¹, as ν exp(−E/kT) with that functional's energy. ν is 3.6 THz, the frequency in a sine-shaped well of the limiting hop's r²SCAN height, length and mass. That leaves out the entropy and the number of equivalent hops, which can add two or more decades, and an error of 0.1 eV is 0.75 decades at 400 °C.", "one interstitial's passages over the highest saddle": {"100 °C": {"r²SCAN": -8.4, "PBEsol": -8.6, "RPBE": -6.2, "optB86b-vdW": -7.7}, "400 °C": {"r²SCAN": 0.9, "PBEsol": 0.8, "RPBE": 2.2, "optB86b-vdW": 1.3}, "800 °C": {"r²SCAN": 5.3, "PBEsol": 5.2, "RPBE": 6.0, "optB86b-vdW": 5.5}}}, "the lowest form, in r²SCAN": {"form": "The guest is on a site of Ni, 0.05 Å from its centre. An atom of Ni (2.4 Å from the guest) lies off the sites, 2.15 Å from an atom of Si.", "guest's nearest atoms' distances, Å": {"Ni": [2.37, 2.56, 2.63, 2.63, 2.75], "Si": [2.45, 2.51, 2.52, 2.66, 2.66, 2.75]}, "guest's Bader charge, e": 2.12, "guest's Bader volume, Å³": 5.1, "guest's moment, μB": 0.0, "relaxation volume, Å³": 20.4, "atoms around the guest (x y z from it, Å)": "Ni 1.00 0.00 -2.15; Si 1.84 0.00 1.62; Si -1.67 -1.78 0.60; Si -1.67 1.79 0.60; Ni -2.47 0.00 -0.67; Ni 0.11 -1.66 2.04; Ni 0.11 1.66 2.04; Si 1.07 2.01 -1.38; Si 1.07 -2.00 -1.39; Ni 2.69 0.00 -0.56; Si -1.13 0.00 -2.51; Ni 0.01 -3.36 0.00; Ni 0.01 3.37 0.00; Si -0.86 0.00 3.32"}, "the highest saddle, in r²SCAN": {"on a hop in which": "the guest moves 1.81 Å and an atom of Si moves 1.72 Å", "guest's nearest atoms' distances, Å": {"Ni": [2.21, 2.24, 2.3, 2.38], "Si": [2.36, 2.37, 2.59, 2.65]}, "guest's Bader charge, e": 2.11, "guest's Bader volume, Å³": 4.8, "guest's moment, μB": 0.0, "relaxation volume, Å³": 20.4, "atoms around the guest (x y z from it, Å)": "Ni 0.98 -0.87 -1.79; Ni -1.79 -0.84 -1.06; Ni -1.68 0.91 1.28; Si 2.13 0.86 -0.51; Si -0.42 -0.85 2.17; Ni 0.97 0.96 1.95; Si -0.75 0.82 -2.33; Si 0.00 2.58 0.60; Si 1.78 -2.45 -0.32; Ni 0.89 2.48 -1.61; Ni -1.66 2.44 -0.92; Ni -1.61 -2.54 1.21; Ni 0.97 -2.59 1.91; Si -0.70 -2.49 -2.20; Si -3.32 0.84 -0.33"}, "path": {"about": "Energies here are r²SCAN's with the quicker settings, over form A, which is the lowest with the final ones. These hops can be repeated without end, and each round advances the guest by 3.34 Å along [0 1 0] on average.", "forms": {"A": {"energy, eV": 0.0, "form": "The guest is on a site of Ni, 0.05 Å from its centre. An atom of Ni (2.4 Å from the guest) lies off the sites, 2.15 Å from an atom of Si."}, "B": {"energy, eV": 0.76, "form": "The guest is on a site of Si, 0.65 Å from its centre. An atom of Si (2.4 Å from the guest) lies off the sites, 2.22 Å from an atom of Ni."}, "C": {"energy, eV": 1.2, "form": "The guest lies off the sites, 1.92 Å from the nearest."}, "D": {"energy, eV": 1.07, "form": "The guest is on a site of Si, 0.36 Å from its centre. An atom of Si (2.3 Å from the guest) lies off the sites, 2.23 Å from an atom of Ni."}}, "hops": [{"from": "B", "to": "C", "in which": "an atom of Si moves 1.73 Å and the guest moves 1.32 Å", "top, eV": 1.52}, {"from": "C", "to": "D", "in which": "the guest moves 1.81 Å and an atom of Si moves 1.72 Å", "top, eV": 1.55}, {"from": "D", "to": "C", "in which": "the guest moves 1.81 Å and an atom of Si moves 1.72 Å", "top, eV": 1.55}, {"from": "C", "to": "B", "in which": "an atom of Si moves 1.73 Å and the guest moves 1.32 Å", "top, eV": 1.52}]}, "run_times": ["r²SCAN relaxation of the perfect supercell, in our DFT code (96 atoms): 26 s on 16 vCPUs (AMD EPYC).", "r²SCAN single points at the full cutoff, on the fine mesh with a search for lower electronic states, and on the coarse mesh, in our DFT code, 7 runs (96 to 97 atoms): 724 to 955 s each on 16 vCPUs (AMD EPYC).", "single points in PBEsol, RPBE, optB86b-vdW, in our DFT code, 2 runs (96 to 97 atoms): 66 to 814 s each on 8 vCPUs (AMD EPYC).", "relaxations of a reference crystal or molecule in each functional, in our DFT code, 8 runs (1 to 8 atoms): 4 to 66 s each on 8 vCPUs (AMD EPYC).", "a search for forms and paths with the learned potential PET-MAD-S 1.6, which only proposes structures (97 atoms): 710 s on 8 vCPUs (Intel Xeon).", "a stretch of the search for the lowest path, which is many r²SCAN relaxations and elastic bands, in our DFT code (97 atoms): 1,594 s on 16 vCPUs (AMD EPYC)."]}